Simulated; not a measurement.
{"property": "how strain changes a point defect's energies", "host": "wurtzite AlN", "formula": "AlN", "defect": "a vacancy of Al paired with a vacancy of N", "symbol": "v_Al–v_N", "method": "Plane-wave PAW DFT, in a supercell of 300 sites with one k-point at Γ, Gaussian smearing of 0.01 eV and no symmetry, at 0 K and without vibrations, dispersion or spin–orbit coupling. Each charge starts from its own lowest site, structure and spin, which a search of many sites, rebonded shapes and random moves had found in r²SCAN and HSE06, without strain and with an older build. HSE06 relaxed the atoms to 0.005 eV/Å without strain, and to 0.01 at each strain of the series. DD-r²SCAN and r²SCAN each moved the atoms again, without strain. Each method has its own lattice and elastic constants, and its cutoff's middle is 510 eV in HSE06, 570 eV in DD-r²SCAN and 570 eV in r²SCAN. DD-r²SCAN is a dielectric-dependent global hybrid on r²SCAN, whose 23.6% of exact exchange is the inverse of r²SCAN's optical permittivity. G₀W₀ gives only the slope of the host's gap, on r²SCAN's orbitals and lattice and among 6×6×2 k-points, and warned that its gap or screening isn't converged. Each relaxed cell was searched for lower electronic states, with an open shell's net spin held. A strained one starts from the unstrained structure and magnetic order, so another form may come lower under strain. Dipoles come from the stress less the perfect supercell's, averaged over the defect's own symmetry. Charged formation energies have Kumagai and Oba's correction, with r²SCAN's static permittivity and its slope in the strain. Their dipoles take the band edge's own slope, in place of the program's estimated offset.", "known_error": "Against measurements, and as a share of their mean size, HSE06 missed the volumes of 12 dopants in Si, Ge, GaAs and diamond by 20% on average, the pressure shifts of 16 levels in Si, Ge, GaAs and InP by 19%, and the traceless dipoles of 6 defects in Si and diamond by 26%, with every clear sign right. Most of those levels' shifts are largely the band's own. No other host was checked, and so no oxide or nitride.", "definitions": "Strain and stress are positive in tension. The conventional cell's a lies along x and its b in the plane of x and y, and tensors are listed as xx, yy, zz, yz, xz and xy. The elastic dipole is minus the formation energy's slope in the strain, with the atoms' chemical potentials fixed. The relaxation volume is that energy's slope in the pressure, where 1 Å³ is 6.24 meV/GPa. It's the crystal's change of volume at a fixed number of sites. An atom's listed neighbours are only its nearest, and may leave out bonds that are over about a tenth longer. So these volumes and the series leave out the new site that a vacancy's atom may take elsewhere, which its formation volume and enthalpy would include. A charged defect's values depend on where its electrons go, and have the Fermi level tied to the valence band's top unless they name the conduction band. Where a strain splits either edge, dipoles and slopes take its mean, while the series takes the highest valence state and the lowest conduction one. Under biaxial strain the crystal is a film on the named plane with a free face, and under uniaxial stress a bar along the named direction with free sides, both by linear elasticity. Slopes are for the printed orientation under each equivalent plane or direction. The series takes at each sign the one that lowers the energy most, as if the defect could turn. Each charge is oriented and turned by itself, so the difference of two charges' printed slopes needn't be a level's. The values hold only for the printed form and its copies under the host's symmetry. Any form on an unlike site or along an unlike bond (basal instead of along c, or the reverse) wasn't strained, though it can lie close in energy and have slopes of the other sign.", "notes": ["By the search it can also take the charge +1, +2 and +3, at which it wasn't strained."], "host_crystal": {"space_group": "P6_3mc", "a_b_c_Å": {"HSE06": [3.105, 3.105, 4.968], "DD-r²SCAN": [3.094, 3.094, 4.951], "r²SCAN": [3.107, 3.107, 4.979]}, "volume_per_atom_Å3": {"HSE06": 10.37, "DD-r²SCAN": 10.26, "r²SCAN": 10.41}, "bulk_modulus_GPa": {"HSE06": 212, "DD-r²SCAN": 220, "r²SCAN": 210}, "elastic_constants_in_HSE06_GPa": {"C11": 406, "C12": 140, "C13": 110, "C33": 381, "C44": 123, "C66": 133}, "band_gap_eV": {"HSE06": 5.62, "DD-r²SCAN": 6.79, "r²SCAN": 4.91}, "gap_under_pressure_meV_per_GPa": {"HSE06": 43.7, "DD-r²SCAN": 43.8, "r²SCAN": 42.1, "G₀W₀": 47.5}, "dipole_to_add_per_unit_charge_for_the_conduction_band_in_HSE06_eV": [12.2, 12.2, 4.4, 0.0, 0.0, 0.0]}, "states": [{"charge": 0, "net_spin_μB": 0, "structure_in_HSE06": {"point_group_within_0.1_Å": "m", "in_words": "A site of N, which in the perfect crystal has 4 neighbours at a mean 1.89 Å, is empty, with 2 Al at 2.27 Å and 1 Al at 2.57 Å from its middle. A site of Al, which in the perfect crystal has 4 neighbours at a mean 1.89 Å, is empty, with 3 N at 2.06 to 2.19 Å from its middle. The host's other largest moves are Al by 0.68 Å, Al by 0.39 Å and Al by 0.39 Å.", "nearest_atoms_Å": ["N 0.75 2.40 -0.35", "N 2.46 -0.55 -0.35", "N 0.75 0.43 2.48", "Al -0.74 -2.60 0.43", "Al -2.62 0.66 0.43", "Al -0.74 -0.43 -2.87"]}, "elastic_dipole_eV": {"HSE06": [12.6, 13.9, 7.3, -0.4, -0.7, -1.2], "DD-r²SCAN": [12.7, 14.2, 7.2, -0.4, -0.8, -1.3], "r²SCAN": [11.9, 13.4, 7.0, -0.5, -0.9, -1.3]}, "relaxation_volume_Å3": {"HSE06": 8.3, "DD-r²SCAN": 8.0, "r²SCAN": 8.1}, "slopes_of_the_formation_energy": {"meV_per_%_of_biaxial_strain": {"(0 0 1)": {"HSE06": -223, "DD-r²SCAN": -228, "r²SCAN": -214}}, "meV_per_%_of_strain_under_uniaxial_stress": {"[1 0 0], [1 1 0]": {"HSE06": -70, "DD-r²SCAN": -72, "r²SCAN": -67}, "[0 1 0]": {"HSE06": -97, "DD-r²SCAN": -100, "r²SCAN": -95}}}}, {"charge": -1, "net_spin_μB": 1, "structure_in_HSE06": {"point_group_within_0.04_Å": "m", "in_words": "A site of N, which in the perfect crystal has 4 neighbours at a mean 1.89 Å, is empty, with 3 Al at 2.00 to 2.14 Å from its middle. A site of Al, which in the perfect crystal has 4 neighbours at a mean 1.89 Å, is empty, with 3 N at 2.06 to 2.21 Å from its middle. The host's other largest moves are N by 0.31 Å. The largest moments, in μB, are 0.22 on Al, 0.22 on Al and 0.16 on Al.", "nearest_atoms_Å": ["Al -0.77 -2.35 0.34", "Al -2.42 0.51 0.34", "N 0.76 2.41 -0.34", "N 2.47 -0.55 -0.34", "Al -0.75 -0.43 -2.44", "N 0.76 0.44 2.50"]}, "elastic_dipole_eV": {"HSE06": [10.9, 10.8, -2.2, -0.1, -0.1, 0.1], "DD-r²SCAN": [11.1, 11.0, -2.4, -0.1, -0.1, 0.1], "r²SCAN": [10.3, 10.2, -2.6, -0.1, -0.2, 0.1]}, "relaxation_volume_Å3": {"HSE06": 4.5, "DD-r²SCAN": 4.3, "r²SCAN": 4.1}, "relaxation_volume_with_the_Fermi_level_at_the_conduction_band_Å3": {"HSE06": -2.5, "DD-r²SCAN": -2.7, "r²SCAN": -2.6}, "slopes_of_the_formation_energy": {"meV_per_%_of_biaxial_strain": {"(0 0 1)": {"HSE06": -230, "DD-r²SCAN": -235, "r²SCAN": -219}}, "meV_per_%_of_strain_under_uniaxial_stress": {"[1 0 0], [1 1 0]": {"HSE06": -83, "DD-r²SCAN": -85, "r²SCAN": -79}, "[0 1 0]": {"HSE06": -80, "DD-r²SCAN": -81, "r²SCAN": -77}}}}, {"charge": -2, "net_spin_μB": 0, "structure_in_HSE06": {"point_group_within_0.1_Å": "m", "in_words": "A site of N, which in the perfect crystal has 4 neighbours at a mean 1.89 Å, is empty, with 3 Al at 1.81 to 1.85 Å from its middle. A site of Al, which in the perfect crystal has 4 neighbours at a mean 1.89 Å, is empty, with 2 N at 2.07 Å and 1 N at 2.23 Å from its middle. The host's other largest moves are N by 0.34 Å.", "nearest_atoms_Å": ["Al -0.79 -2.17 0.26", "Al -2.28 0.41 0.26", "Al -0.77 -0.45 -2.14", "N 0.77 2.42 -0.34", "N 2.48 -0.54 -0.34", "N 0.77 0.44 2.53"]}, "elastic_dipole_eV": {"HSE06": [11.9, 10.4, -12.3, 0.6, 1.0, 1.3], "DD-r²SCAN": [12.2, 10.7, -12.7, 0.6, 1.0, 1.3], "r²SCAN": [11.4, 9.9, -12.8, 0.6, 1.0, 1.3]}, "relaxation_volume_Å3": {"HSE06": 1.7, "DD-r²SCAN": 1.7, "r²SCAN": 1.4}, "relaxation_volume_with_the_Fermi_level_at_the_conduction_band_Å3": {"HSE06": -12.3, "DD-r²SCAN": -12.3, "r²SCAN": -12.1}, "slopes_of_the_formation_energy": {"meV_per_%_of_biaxial_strain": {"(0 0 1)": {"HSE06": -293, "DD-r²SCAN": -301, "r²SCAN": -284}}, "meV_per_%_of_strain_under_uniaxial_stress": {"[1 0 0], [1 1 0]": {"HSE06": -114, "DD-r²SCAN": -117, "r²SCAN": -111}, "[0 1 0]": {"HSE06": -85, "DD-r²SCAN": -87, "r²SCAN": -82}}}}], "levels": [{"transition": "(0/-1)", "above_the_valence_band_eV": {"HSE06": 2.32, "DD-r²SCAN": 2.73, "r²SCAN": 1.67}, "growth_of_its_distance_from_the_valence_band_meV_per_GPa": {"HSE06": -24, "DD-r²SCAN": -23, "r²SCAN": -24}, "growth_of_its_distance_from_the_conduction_band_meV_per_GPa": {"HSE06": 68, "DD-r²SCAN": 67, "r²SCAN": 67}}, {"transition": "(-1/-2)", "above_the_valence_band_eV": {"HSE06": 2.49, "DD-r²SCAN": 3.07, "r²SCAN": 2.01}, "growth_of_its_distance_from_the_valence_band_meV_per_GPa": {"HSE06": -17, "DD-r²SCAN": -16, "r²SCAN": -17}, "growth_of_its_distance_from_the_conduction_band_meV_per_GPa": {"HSE06": 61, "DD-r²SCAN": 60, "r²SCAN": 59}}], "agreement_of_the_methods": "Each of the defect's volumes and slopes has 3 methods. Of the 18 that aren't close to zero, they agree on every sign, and their range is a median 5% of the largest size. They agree on the order of the charges' volumes.", "series_in_HSE06": {"hydrostatic_pressure": {"volume_change_%": [-1.5, 0.0, 1.5], "pressure_GPa": [3.27, 0.0, -3.08], "band_gap_eV": [5.761, 5.623, 5.485], "charge_0": {"change_in_formation_energy_meV": [156, 0, -174], "mean_distance_from_an_empty_site_of_N_to_its_neighbours_Å": [2.346, 2.372, 2.397], "mean_distance_from_an_empty_site_of_Al_to_its_neighbours_Å": [2.065, 2.098, 2.131]}, "charge_-1": {"change_in_formation_energy_meV": [76, 0, -99], "mean_distance_from_an_empty_site_of_N_to_its_neighbours_Å": [2.024, 2.051, 2.078], "mean_distance_from_an_empty_site_of_Al_to_its_neighbours_Å": [2.078, 2.11, 2.143]}, "charge_-2": {"change_in_formation_energy_meV": [20, 0, -43], "mean_distance_from_an_empty_site_of_N_to_its_neighbours_Å": [1.804, 1.825, 1.846], "mean_distance_from_an_empty_site_of_Al_to_its_neighbours_Å": [2.094, 2.126, 2.159]}, "(0/-1)_above_the_valence_band_eV": [2.241, 2.32, 2.395], "(-1/-2)_above_the_valence_band_eV": [2.438, 2.494, 2.55]}, "biaxial_strain_on_(0 0 1)": {"strain_%": [-2.0, -1.0, 0.0, 1.0, 2.0], "stress_GPa": [-10.51, -5.05, 0.0, 4.65, 8.92], "volume_change_per_unit_strain": 1.42, "band_gap_eV": [6.014, 5.84, 5.623, 5.405, 5.189], "rise_of_the_valence_top_beyond_its_mean_slope_meV": [28, -2, 0, -4, -15], "charge_0": {"change_in_formation_energy_meV": [334, 196, 0, -249, -547], "mean_distance_from_an_empty_site_of_N_to_its_neighbours_Å": [2.313, 2.344, 2.372, 2.398, 2.422], "mean_distance_from_an_empty_site_of_Al_to_its_neighbours_Å": [2.027, 2.062, 2.098, 2.138, 2.18]}, "charge_-1": {"change_in_formation_energy_meV": [324, 206, 0, -252, -547], "mean_distance_from_an_empty_site_of_N_to_its_neighbours_Å": [1.999, 2.025, 2.051, 2.078, 2.105], "mean_distance_from_an_empty_site_of_Al_to_its_neighbours_Å": [2.038, 2.073, 2.11, 2.151, 2.192]}, "charge_-2": {"change_in_formation_energy_meV": [435, 275, 0, -311, -651], "mean_distance_from_an_empty_site_of_N_to_its_neighbours_Å": [1.785, 1.805, 1.825, 1.845, 1.865], "mean_distance_from_an_empty_site_of_Al_to_its_neighbours_Å": [2.053, 2.088, 2.126, 2.167, 2.204]}, "(0/-1)_above_the_valence_band_eV": [2.309, 2.33, 2.32, 2.317, 2.32], "(-1/-2)_above_the_valence_band_eV": [2.605, 2.563, 2.494, 2.435, 2.39]}, "uniaxial_stress_along_[1 0 0]_unless_another_is_named": {"strain_%": [-1.0, 0.0, 1.0], "stress_GPa": [-3.53, 0.0, 3.35], "volume_change_per_unit_strain": 0.51, "band_gap_eV": [5.698, 5.623, 5.544], "charge_0": {"direction": ["[1 0 0]", null, "[0 1 0]"], "change_in_formation_energy_meV": [60, 0, -107], "mean_distance_from_an_empty_site_of_N_to_its_neighbours_Å": [2.363, 2.372, 2.382], "mean_distance_from_an_empty_site_of_Al_to_its_neighbours_Å": [2.086, 2.098, 2.114]}, "charge_-1": {"direction": ["[0 1 0]", null, "[1 0 0]"], "change_in_formation_energy_meV": [69, 0, -91], "mean_distance_from_an_empty_site_of_N_to_its_neighbours_Å": [2.042, 2.051, 2.061], "mean_distance_from_an_empty_site_of_Al_to_its_neighbours_Å": [2.096, 2.11, 2.124]}, "charge_-2": {"direction": ["[0 1 0]", null, "[1 0 0]"], "change_in_formation_energy_meV": [76, 0, -121], "mean_distance_from_an_empty_site_of_N_to_its_neighbours_Å": [1.818, 1.825, 1.832], "mean_distance_from_an_empty_site_of_Al_to_its_neighbours_Å": [2.112, 2.126, 2.14]}, "(0/-1)_above_the_valence_band_eV": [2.329, 2.32, 2.337], "(-1/-2)_above_the_valence_band_eV": [2.501, 2.494, 2.464]}}, "run_times": ["HSE06 relaxation and search for lower states of the perfect supercell, in the DFT code (300 atoms): 30 s on one H100.", "HSE06 relaxation and search for lower states, in the DFT code (298 atoms): 34 s on one H100.", "HSE06 relaxations and searches for lower states under strain of the perfect supercell, in the DFT code, 4 runs (300 atoms): 50 to 97 s each on one H200.", "HSE06 relaxations and searches for lower states under strain, in the DFT code (298 atoms): 191 s on one H100.", "HSE06 relaxation and search for lower states, in the DFT code, 2 runs (298 atoms): 35 to 38 s each on one H200.", "HSE06 relaxations and searches for lower states under strain, in the DFT code, 2 runs (298 atoms): 181 to 187 s each on one H200.", "DD-r²SCAN relaxation and search for lower states of the perfect supercell, in the DFT code (300 atoms): 43 s on one H200.", "DD-r²SCAN relaxation and search for lower states, in the DFT code (298 atoms): 55 s on one H100.", "DD-r²SCAN relaxation and search for lower states, in the DFT code, 2 runs (298 atoms): 39 to 44 s each on one H200.", "r²SCAN relaxation and search for lower states of the perfect supercell, in the DFT code (300 atoms): 66 s on 16 vCPUs (AMD EPYC).", "r²SCAN relaxation and search for lower states, in the DFT code, 3 runs (298 atoms): 66 to 138 s each on 16 vCPUs (AMD EPYC)."]}